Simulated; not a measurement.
{"series": "Substitutional Al at the 1/2⟨111⟩ screw dislocation in bcc elements", "what_changes": "the host", "about": "These values are gathered from the members' own records, and the series may have further members that aren't given here. A pair of members is compared in the methods that have both. The methods disagree on it if two put it in opposite orders, each by more than any stated margin, and it's otherwise too close to tell if one is within that margin. Signs are counted likewise. A percentage is null where the mean size is within the margin. Agreement between methods doesn't show that they're right.", "quantities": [{"quantity": "the binding energy at the best place found, in eV (positive for attraction)", "methods_and_checks": ["Plane-wave PAW DFT, on periodic arrays of dislocations 1 to 4 nm apart. PBEsol relaxed the structures, or RPBE those of Fe, Co and Ni, and the other methods are single points. This kind of calculation narrowly missed its check against measurements. r²SCAN gave 9 of 13 bindings within a factor of 1.5 (median error 18%), while H in Al, N in Fe, O in Ta and Ag in Al were 36 to 70% too weak. Differences between like cases had 13 of 16 signs right, but a median error of 53%, where 50% was allowed. That covers only the hosts Al, Fe, Ni, Cu, Ag, Ta and W."], "members": [{"member": "Nb", "PBEsol": 0.03, "r²SCAN": 0.05, "RPBE": 0.07}, {"member": "Mo", "PBEsol": 0.34, "r²SCAN": 0.38, "RPBE": 0.36}, {"member": "Ta", "PBEsol": 0.25, "r²SCAN": 0.27, "RPBE": 0.27}, {"member": "W", "PBEsol": 0.48, "r²SCAN": 0.53, "RPBE": 0.49}], "agreement": {"margin": 0.03, "all methods": {"on_each_member's_sign": {"agree": 3, "disagree": 0, "too_close_to_tell": 1}, "on_each_pair's_order": {"agree": 6, "disagree": 0}}, "r²SCAN against PBEsol": {"on_each_member's_sign": {"agree": 3, "disagree": 0, "too_close_to_tell": 1}, "on_each_pair's_order": {"agree": 6, "disagree": 0}, "mean_difference": 0.0325, "mean_absolute_difference_as_percent_of_the_mean_size": 11.8, "mean_absolute_difference_in_changes_between_members_as_percent_of_their_mean_size": 7.6}, "RPBE against PBEsol": {"on_each_member's_sign": {"agree": 3, "disagree": 0, "too_close_to_tell": 1}, "on_each_pair's_order": {"agree": 6, "disagree": 0}, "mean_difference": 0.0225, "mean_absolute_difference_as_percent_of_the_mean_size": 8.2, "mean_absolute_difference_in_changes_between_members_as_percent_of_their_mean_size": 6.3}}}]}